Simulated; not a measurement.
{"formula": "Cs2AcF6", "space_group": "P-62m", "property": "magnetic ground state among collinear orders", "method": {"name": "r²SCAN", "program": "dft", "known_error": "On oxides and halides that come out as metals without a U in our tests, it told rightly whether a magnet has a net moment or is an antiferromagnet in 25 of 44, and gave moments to 32 of 38 that have no magnetic order."}, "notes": ["The moments are spins alone, and a site's is that within a sphere whose radius is about 0.4 of its atom's shortest bond.", "A label such as F1 counts that element's sites, in the structure's order.", "The values with spin–orbit coupling rest on a further run, with no atom moved and the spins started along c. All the others leave it out.", "r²SCAN can give a metal moments that are too large, or that the real one lacks, and can choose the wrong order."], "caution": "Some of these results are doubtful; see the notes after them.", "structure": {"cell": {"a": 7.339, "c": 4.012}, "sites": [["Cs", "2c", "1/3", "2/3", 0], ["Ac", "1b", 0, 0, 0.5], ["F", "3f", 0.2196, 0, 0], ["F", "3g", 0.6578, 0, 0.5]], "relaxed_in": "r²SCAN", "starting_structure": "a guess, made by putting other elements into another crystal's structure, and relaxing or resizing it with learned potentials"}, "values": {"magnetic_order": "ferromagnetic", "kind_of_order_is_decided_in_this_method": false, "net_moment_μB_per_formula_unit": 1.0, "magnetisation_T": 0.062, "site_moments_μB": {"F1": 0.12, "F2": 0.21}, "spin_polarisation_at_fermi_level_percent": -100, "whole_band_gap_of_the_insulating_spin_eV": 7.86, "with_spin_orbit": {"sizes_of_spin_moments_μB": {"F": 0.15}, "net_spin_moment_μB_per_formula_unit": 0.97}, "without_it_on_the_same_k_points": {"sizes_of_spin_moments_μB": {"F": 0.17}, "net_spin_moment_μB_per_formula_unit": 1.0}, "list_of_orders": [{"order": "parallel spins", "energy_meV_per_magnetic_atom": 0}, {"order": "spins opposed in none of the F2–F2 pairs at 4.01 Å, 2/3 at 4.18 Å and none at 4.35 Å", "energy_meV_per_magnetic_atom": 2.0}, {"order": "spins opposed in half of the F2–F2 pairs at 4.01 Å, none at 4.18 Å and none at 4.35 Å", "energy_meV_per_magnetic_atom": 4.7}, {"order": "spins opposed in none of the F2–F2 pairs at 4.01 Å, 2/3 at 4.18 Å and 2/3 at 4.35 Å", "energy_meV_per_magnetic_atom": 6.9}, {"order": "spins opposed in all of the F2–F2 pairs at 4.01 Å, 2/3 at 4.18 Å and 2/3 at 4.35 Å", "energy_meV_per_magnetic_atom": 8.7}]}, "ground_state": {"method": "r²SCAN", "program": "dft", "energy_above_hull_meV_per_atom": 71}, "notes_on_the_results": {"notes": ["By their coarse meshes of k-points, the list's energies can be several meV off.", "The polarisation is averaged over about 0.1 eV, and is negative since it favours the minority spin.", "The magnetic order is undecided, since the lowest states are too close to rank with confidence. One of them has opposed spins and no net moment, and the values are for another.", "This is the lowest state found from nine collinear starts. The list's distances and energies, per F, are from rougher runs with fewer k-points, on the structure relaxed from parallel spins. With the two compared states relaxed and with the full k-points, the best other state (spins opposed in half of the pairs at 4.01 Å, none at 4.18 Å and none at 4.35 Å) lies 1.8 meV per F higher. The list leaves out further states, from +12.5 up.", "It is a half-metal, with its gap in the majority spin. The crystal's carriers and moments are those of holes in its anions' p bands. A functional without exact exchange spreads such holes too far, and so can a hybrid on the same symmetric structure. A real crystal would probably trap them, on single anions or in bonds between two, and not be a magnetic metal.", "Spin–orbit coupling takes the ground state's density of states at the Fermi level from 1.20 to 0.92 per eV per atom. So large a change may come from a sharp peak, and is then unreliable."]}}